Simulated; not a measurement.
{"series": "Adsorption of compounds of Ta on bare β-Si₃N₄(0001)", "what_changes": "the ligands", "about": "These values are gathered from the members' own records, and the series may have further members that aren't given here. A pair of members is compared in the methods that have both. The methods disagree on it if two put it in opposite orders, each by more than any stated margin, and it's otherwise too close to tell if one is within that margin. Signs are counted likewise. A percentage is null where the mean size is within the margin. Agreement between methods doesn't show that they're right.", "quantities": [{"quantity": "adsorption energy, in eV", "methods_and_checks": ["Plane-wave PAW DFT, with one adsorbate in a periodic slab's cell. A learned potential proposed the poses, r²SCAN+rVV10 relaxed the best, and the other functionals took its lowest structure, which they relaxed again on metals and left as it was elsewhere, so another form may be lower in them. Each value is for the lowest structure found in which the adsorbate stays whole, counted from the clean slab and the free adsorbate, and is negative for binding. A member that reacted in every start, or in effect in its lowest structure, is missing. Reactions weren't searched for and no barrier was calculated, so a member with no remark on a lower product may be only metastable too. Members can also differ in their cell, as each one's coverage shows, and unlike surfaces in their slab's thickness and in how fully they're ended."], "members": [{"member": "TaCl5", "note": "0.7 per nm²; Ta bonded to the surface's N at 1.96 Å, with 1 Ta–Cl bond much stretched; counted from a metastable form of the clean slab; its class is unchecked against measurements; its own record has a doubt", "r²SCAN+rVV10": -4.55, "rev-vdW-DF2": -4.09, "RPBE-D3": -3.94, "HSE06-D3": -5.0, "ωB97M-V": -4.68}, {"member": "Ta(NMe2)5", "note": "0.7 per nm²; Ta bonded to the surface's N at 2.19 Å; counted from a metastable form of the clean slab; the search also met a lower product of a reaction, at -5.74 eV in r²SCAN+rVV10; its class is unchecked against measurements", "r²SCAN+rVV10": -4.1, "rev-vdW-DF2": -3.53, "RPBE-D3": -3.23, "HSE06-D3": -4.43, "ωB97M-V": -4.33}, {"member": "Ta(NtBu)(NEt2)3", "note": "0.7 per nm²; N bonded to the surface's Si at 1.86 Å; counted from a metastable form of the clean slab; its class is unchecked against measurements", "r²SCAN+rVV10": -4.29, "rev-vdW-DF2": -3.76, "RPBE-D3": -3.58, "HSE06-D3": -4.65, "ωB97M-V": -4.66}], "agreement": {"margin": 0.05, "all methods": {"on_each_member's_sign": {"agree": 3, "disagree": 0}, "on_each_pair's_order": {"agree": 2, "disagree": 0, "too_close_to_tell": 1}}, "rev-vdW-DF2 against r²SCAN+rVV10": {"on_each_member's_sign": {"agree": 3, "disagree": 0}, "on_each_pair's_order": {"agree": 3, "disagree": 0}, "mean_difference": 0.52, "mean_absolute_difference_as_percent_of_the_mean_size": 12.1, "mean_absolute_difference_in_changes_between_members_as_percent_of_their_mean_size": 24.4}, "RPBE-D3 against r²SCAN+rVV10": {"on_each_member's_sign": {"agree": 3, "disagree": 0}, "on_each_pair's_order": {"agree": 3, "disagree": 0}, "mean_difference": 0.73, "mean_absolute_difference_as_percent_of_the_mean_size": 16.9, "mean_absolute_difference_in_changes_between_members_as_percent_of_their_mean_size": 57.8}, "HSE06-D3 against r²SCAN+rVV10": {"on_each_member's_sign": {"agree": 3, "disagree": 0}, "on_each_pair's_order": {"agree": 3, "disagree": 0}, "mean_difference": -0.38, "mean_absolute_difference_as_percent_of_the_mean_size": 8.8, "mean_absolute_difference_in_changes_between_members_as_percent_of_their_mean_size": 26.7}, "ωB97M-V against r²SCAN+rVV10": {"on_each_member's_sign": {"agree": 3, "disagree": 0}, "on_each_pair's_order": {"agree": 2, "disagree": 0, "too_close_to_tell": 1}, "mean_difference": -0.243, "mean_absolute_difference_as_percent_of_the_mean_size": 5.6, "mean_absolute_difference_in_changes_between_members_as_percent_of_their_mean_size": 53.3}}}]}